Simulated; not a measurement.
{"formula": "CaY2Si3O10", "space_group": "P-1", "property": "elastic stiffness", "method": {"name": "r²SCAN, from the stresses under strains of about 1% with the atoms relaxed, at 0 K", "program": "dft", "known_error": "In our tests of r²SCAN on semiconductors and insulators without moments, the bulk modulus was typically 6% from the measured one (167 crystals), and the shear modulus 4%, mostly too high (57)."}, "notes": ["The constants are the independent ones, in Voigt's notation, with x along a and y in the plane of a and b.", "The first three moduli are a polycrystal's, as Hill's means of Reuss's and Voigt's bounds, and they give the sound speeds and the Debye temperature. The hydrostatic bulk modulus is a single crystal's, in the limit of zero pressure. The minimum conductivity is Cahill's estimate of what vibrations alone would carry in the same solid fully disordered, at high temperature, and isn't the crystal's.", "An elastically stable crystal can still have unstable vibrations.", "The remaining notes are on the crystal's structure and ground state.", "The gap in r²SCAN is typically 20 to 30% too narrow, by our tests."], "caution": "Some of these results are doubtful; see the notes after them.", "values": {"bulk_modulus_GPa": 96.6, "shear_modulus_GPa": 46.0, "young_modulus_GPa": 119, "poisson_ratio": 0.29, "elastically_stable": true, "elastic_constants_GPa": {"C11": 243, "C12": 33.2, "C13": 41.8, "C22": 197, "C23": 49.2, "C33": 201, "C44": 42.1, "C55": 23.4, "C66": 38.0, "C14": -4.1, "C15": 5.3, "C16": -10.9, "C24": -1.0, "C25": 12.9, "C26": -6.9, "C34": 17.3, "C35": 1.3, "C36": -8.4, "C45": 9.6, "C46": -9.7, "C56": 1.5}, "density_g_per_cm3": 3.85, "hydrostatic_bulk_modulus_GPa": 94.3, "bulk_modulus_bounds_GPa": [94.3, 98.9], "shear_modulus_bounds_GPa": [36.8, 55.2], "universal_anisotropy_index": 2.5, "bulk_over_shear_modulus": 2.1, "young_moduli_along_x_y_z_GPa": [225, 172, 174], "linear_compressibilities_along_x_y_z_per_TPa": [3.18, 4.0, 3.43], "longitudinal_sound_speed_km_per_s": 6.4, "transverse_sound_speed_km_per_s": 3.46, "mean_sound_speed_km_per_s": 3.86, "debye_temperature_K": 495, "minimum_lattice_thermal_conductivity_W_per_m_K": 1.4}, "structure": {"cell": {"a": 6.67, "b": 6.817, "c": 9.191, "alpha": 72.89, "beta": 85.99, "gamma": 87.61}, "sites": [["Ca", "2i", 0.1071, 0.4271, 0.3136], ["Y", "2i", 0.3378, 0.2427, 0.6841], ["Y", "2i", 0.3631, 0.7501, 0.9926], ["Si", "2i", 0.169, 0.2322, 0.043], ["Si", "2i", 0.1669, 0.8659, 0.3337], ["Si", "2i", 0.3772, 0.7542, 0.6284], ["O", "2i", 0.0243, 0.2796, 0.6063], ["O", "2i", 0.0332, 0.706, 0.0435], ["O", "2i", 0.1061, 0.093, 0.2222], ["O", "2i", 0.2453, 0.5535, 0.7108], ["O", "2i", 0.2612, 0.9024, 0.4814], ["O", "2i", 0.3165, 0.4028, 0.0713], ["O", "2i", 0.3236, 0.108, 0.9539], ["O", "2i", 0.3307, 0.7457, 0.2485], ["O", "2i", 0.3873, 0.897, 0.7411], ["O", "2i", 0.4091, 0.3172, 0.4361]], "relaxed_in": "r²SCAN", "starting_structure": "a guess, made by putting other elements into another crystal's structure, and relaxing or resizing it with learned potentials"}, "ground_state": {"method": "r²SCAN", "program": "dft", "energy_above_hull_meV_per_atom": 2, "magnetic_order": "none"}, "notes_on_the_results": {"notes": ["The crystal is so anisotropic that its polycrystal's shear modulus, and what follows from that, is only a rough guide."]}, "run_times": {"this_property": ["r²SCAN relaxation in a fixed cell for the elastic constants, 13 runs (32 atoms, 54 k-points): from 18 s (3 steps) to 43 s (6 steps) on 16 vCPUs, summing to 7.1 min."]}}